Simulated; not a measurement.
{"formula": "Sr2ScAlO5", "space_group": "Ima2", "property": "effective masses", "method": {"name": "r²SCAN without spin–orbit coupling or phonons, as the bare bands' conductivity masses, averaged over each edge's carriers at 300 K", "program": "The DFT code and BoltzTraP2 26.3.1", "known_error": "In our tests against HSE06 with spin–orbit coupling, r²SCAN's mean masses were 8% off for the electrons of 12 semiconductors and 13% off for the holes of nine, which were mostly too light."}, "notes": ["A carrier's mass is the harmonic mean over directions.", "The distance to the next band is the least at one k-point, among the states within 0.1 eV of the edge.", "Values are capped at 50 mₑ. A heavier mass is only rough, and the interpolation's noise can make it far too light.", "Coordinates of k are in the reciprocal axes of the conventional cell.", "The remaining notes are on the crystal's structure and ground state.", "The gap in r²SCAN is typically 20 to 30% too narrow, by our tests."], "structure": {"cell": {"a": 14.793, "b": 5.899, "c": 5.667}, "sites": [["Sr", "8c", 0.1147, 0.0177, 0], ["Sc", "4a", 0, 0, 0.4964], ["Al", "4b", 0.25, 0.5741, 0.0169], ["O", "4b", 0.25, 0.6981, 0.3066], ["O", "8c", 0.0132, 0.7478, 0.248], ["O", "8c", 0.1475, 0.0692, 0.4848]], "relaxed_in": "r²SCAN", "starting_structure": "a guess, made by putting other elements into another crystal's structure, and relaxing or resizing it with learned potentials"}, "values": {"electron_mass_mₑ": 0.57, "electron_masses_by_direction_mₑ": {"along a": 0.48, "along b": 0.61, "along c": 0.64}, "electron_density_of_states_mass_mₑ": 0.56, "effective_density_of_conduction_states_at_300_K_per_cm3": 1e+19, "conduction_bottom_at": "Γ", "distance_to_the_next_conduction_band_eV": 0.6, "hole_mass_mₑ": 0.99, "hole_masses_by_direction_mₑ": {"along c": 0.49, "along b": 1.0, "along a": "over 50"}, "hole_density_of_states_mass_mₑ": 2.3, "effective_density_of_valence_states_at_300_K_per_cm3": 8.6e+19, "valence_top_at": "zone-boundary point k = (1, 0, 0)", "distance_to_the_next_valence_band_eV": 0.06}, "ground_state": {"method": "r²SCAN", "program": "dft", "energy_above_hull_meV_per_atom": 0, "magnetic_order": "none"}, "notes_on_the_results": {"notes": ["The valence band comes within 0.02 eV of its top at Γ too.", "Holes, whose edge lies at the zone-boundary point k = (1, 0, 0): 0.49 mₑ along c, 1.03 along b and 370 along a, with a harmonic mean of 0.99. Their band comes within 0.02 eV of that edge at Γ, where the gap counts as direct. Their density-of-states mass, with all bands and valleys, is 2.28 mₑ. At the edge's own wavevector, the next band lies 0.11 eV lower. Among the states within 0.1 eV of the edge, that vertical distance falls to about 0.06 eV."]}, "run_times": {"this_property": ["r²SCAN single point with band energies, 2 runs (18 atoms, 32 k-points): 12 s (bands at 1 k-point) and 22 s (bands at 40 k-points) on 4 vCPUs (AMD EPYC).", "r²SCAN single point with band energies, 5 runs (18 atoms, 32 k-points): from 12 s (bands at 129 k-points) to 44 s (bands at 320 k-points) on 16 vCPUs (AMD EPYC), summing to 2.1 min.", "BoltzTraP2, band interpolation and Boltzmann transport (18 atoms, 4 bands, 541 irreducible k-points): 15 s on 4 vCPUs (AMD EPYC).", "Together these used 37 vCPU-minutes."]}}